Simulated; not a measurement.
{"property": "how strain changes a point defect's energies", "host": "cuprite Cu2O", "formula": "Cu2O", "defect": "Zn on a site of Cu paired with Zn on a site of Cu", "symbol": "Zn_Cu–Zn_Cu", "method": "Plane-wave PAW DFT, in a supercell of 120 sites with one k-point away from Γ, Gaussian smearing of 0.01 eV and no symmetry, at 0 K and without vibrations, dispersion or spin–orbit coupling. Each charge starts from its own lowest site, structure and spin, which a search of many sites, rebonded shapes and random moves had found in r²SCAN and HSE06, without strain and with an older build. HSE06 relaxed the atoms to 0.005 eV/Å without strain, and to 0.01 at each strain of the series. DD-r²SCAN, r²SCAN and HSEsol each moved the atoms again, without strain. Each method has its own lattice and elastic constants, and its cutoff's middle is 510 eV in HSE06, 570 eV in DD-r²SCAN, 570 eV in r²SCAN and 570 eV in HSEsol. DD-r²SCAN is a dielectric-dependent global hybrid on r²SCAN, whose 12.1% of exact exchange is the inverse of r²SCAN's optical permittivity. Each relaxed cell was searched for lower electronic states, with an open shell's net spin held. A strained one starts from the unstrained structure and magnetic order, so another form may come lower under strain. Dipoles come from the stress less the perfect supercell's, averaged over the defect's own symmetry. Charged formation energies have Kumagai and Oba's correction, with r²SCAN's static permittivity and its slope in the strain. Their dipoles take the band edge's own slope, in place of the program's estimated offset.", "known_error": "Against measurements, and as a share of their mean size, HSE06 missed the volumes of 12 dopants in Si, Ge, GaAs and diamond by 20% on average, the pressure shifts of 16 levels in Si, Ge, GaAs and InP by 19%, and the traceless dipoles of 6 defects in Si and diamond by 26%, with every clear sign right. Most of those levels' shifts are largely the band's own. No other host was checked, and so no oxide or nitride.", "definitions": "Strain and stress are positive in tension. The conventional cell's a lies along x and its b in the plane of x and y, and tensors are listed as xx, yy, zz, yz, xz and xy. The elastic dipole is minus the formation energy's slope in the strain, with the atoms' chemical potentials fixed. The relaxation volume is that energy's slope in the pressure, where 1 Å³ is 6.24 meV/GPa. It's the crystal's change of volume at a fixed number of sites. An atom's listed neighbours are only its nearest, and may leave out bonds that are over about a tenth longer. A charged defect's values depend on where its electrons go, and have the Fermi level tied to the valence band's top unless they name the conduction band. Where a strain splits either edge, dipoles and slopes take its mean, while the series takes the highest valence state and the lowest conduction one. Under biaxial strain the crystal is a film on the named plane with a free face, and under uniaxial stress a bar along the named direction with free sides, both by linear elasticity. Planes or directions that are alike in HSE06 are listed apart where another method tells them apart. They may be alike only by chance. Otherwise that method's state has less symmetry, or a slight distortion was averaged away in HSE06, and then which of them is singled out is arbitrary. Slopes are for the printed orientation under each equivalent plane or direction. The series takes at each sign the one that lowers the energy most, as if the defect could turn. Each charge is oriented and turned by itself, so the difference of two charges' printed slopes needn't be a level's. The values hold only for the printed form and its copies under the host's symmetry. Any form on an unlike site or along an unlike bond wasn't strained, though it can lie close in energy and have slopes of the other sign.", "notes": ["At the charge +2: In the search this pair lay above its separated parts at every Fermi level, so it isn't bound, and would last only while they can't move.", "By the search it can also take the charge -1, at which it wasn't strained.", "All the methods share a supercell and k-point that needn't have the host's symmetry. Where an unpaired electron has nearly equal orbitals to choose from, that can pick one or turn the dipole.", "r²SCAN has no value for the charge +1, since an atom moved 0.43 Å from HSE06's structure."], "host_crystal": {"space_group": "Pn-3m", "a_b_c_Å": {"HSE06": [4.282, 4.282, 4.282], "DD-r²SCAN": [4.249, 4.249, 4.249], "r²SCAN": [4.247, 4.247, 4.247], "HSEsol": [4.227, 4.227, 4.227]}, "volume_per_atom_Å3": {"HSE06": 13.08, "DD-r²SCAN": 12.78, "r²SCAN": 12.77, "HSEsol": 12.59}, "bulk_modulus_GPa": {"HSE06": 114, "DD-r²SCAN": 126, "r²SCAN": 128, "HSEsol": 129}, "elastic_constants_in_HSE06_GPa": {"C11": 127, "C12": 108, "C44": 13}, "band_gap_eV": {"HSE06": 1.97, "DD-r²SCAN": 1.83, "r²SCAN": 0.79, "HSEsol": 2.05}, "gap_under_pressure_meV_per_GPa": {"HSE06": 23.9, "DD-r²SCAN": 20.7, "r²SCAN": 18.2, "HSEsol": 23.0}, "dipole_to_add_per_unit_charge_for_the_conduction_band_in_HSE06_eV": [2.7, 2.7, 2.7, 0.0, 0.0, 0.0]}, "states": [{"charge": 2, "net_spin_μB": 0, "structure_in_HSE06": {"point_group_within_0.1_Å": "222", "in_words": "One Zn has 2 O at 1.86 Å and 1 Cu at 2.65 Å, and lies 0.38 Å from a site of Cu, which in the perfect crystal has 2 neighbours at a mean 1.85 Å. A second has the same distances.", "nearest_atoms_Å": ["Zn 0.00 -1.34 1.34", "Zn 0.00 1.34 -1.34", "O 1.04 0.01 -2.12", "O -1.05 -2.12 0.02", "O 1.04 -0.01 2.12", "O -1.05 2.12 -0.02", "Cu -0.01 -3.21 3.22", "Cu -0.01 3.22 -3.22"]}, "Bader_charges_and_volumes_in_HSE06": "Zn +1.10 e and 12.5 Å³; Zn +1.10 e and 12.5 Å³; the perfect host's Cu +0.58 e and 14.2 Å³; the perfect host's O -1.16 e and 10.9 Å³", "elastic_dipole_eV": {"HSE06": [2.8, 3.3, 3.3, 0.5, 0.0, 0.0], "DD-r²SCAN": [2.1, 2.8, 2.8, 0.4, 0.0, 0.0], "r²SCAN": [0.8, 1.9, 1.9, 0.1, 0.0, 0.0], "HSEsol": [2.8, 3.3, 3.3, 0.5, 0.0, 0.0]}, "relaxation_volume_Å3": {"HSE06": 4.4, "DD-r²SCAN": 3.2, "r²SCAN": 1.9, "HSEsol": 3.9}, "relaxation_volume_with_the_Fermi_level_at_the_conduction_band_Å3": {"HSE06": 12.1, "DD-r²SCAN": 9.9, "r²SCAN": 7.8, "HSEsol": 11.3}, "slopes_of_the_formation_energy": {"meV_per_%_of_biaxial_strain": {"(0 0 1), (0 1 0)": {"HSE06": -5, "DD-r²SCAN": 0, "r²SCAN": 7, "HSEsol": -3}, "(1 0 0)": {"HSE06": -18, "DD-r²SCAN": -20, "r²SCAN": -25, "HSEsol": -19}}, "meV_per_%_of_strain_under_uniaxial_stress": {"[1 1 0], [1 0 1], [1 0 -1], [1 -1 0]": {"HSE06": -2, "DD-r²SCAN": 0, "r²SCAN": 1, "HSEsol": -1}, "[0 1 1]": {"HSE06": -13, "DD-r²SCAN": -11, "r²SCAN": -7, "HSEsol": -13}, "[0 1 -1]": {"HSE06": 0, "DD-r²SCAN": 0, "r²SCAN": -3, "HSEsol": 1}}}}, {"charge": 1, "net_spin_μB": 1, "structure_in_HSE06": {"point_group_within_0.04_Å": "2", "in_words": "One Zn has 2 O at 1.91 Å and 1 Zn at 2.61 Å, and lies 0.21 Å from a site of Cu, which in the perfect crystal has 2 neighbours at a mean 1.85 Å. One Zn has 2 O at 1.91 Å and 1 Zn at 2.61 Å, and lies 0.22 Å from a site of Cu, which in the perfect crystal has 2 neighbours at a mean 1.85 Å. The largest moments, in μB, are 0.15 on Zn and 0.15 on Zn.", "nearest_atoms_Å": ["Zn 0.91 0.94 0.00", "Zn -0.91 -0.94 0.00", "O -0.06 -2.24 -1.11", "O 2.27 0.06 1.03", "O 0.07 2.24 -1.11", "O -2.27 -0.06 1.03"]}, "Bader_charges_and_volumes_in_HSE06": "Zn +0.90 e and 13.3 Å³; Zn +0.90 e and 13.3 Å³", "elastic_dipole_eV": {"HSE06": [5.0, 4.8, 3.6, 0.0, 0.0, 0.3], "DD-r²SCAN": [4.4, 3.6, 2.8, 0.0, 0.0, 0.4], "HSEsol": [5.0, 4.5, 3.5, 0.0, 0.0, 0.4]}, "relaxation_volume_Å3": {"HSE06": 6.3, "DD-r²SCAN": 4.6, "HSEsol": 5.4}, "relaxation_volume_with_the_Fermi_level_at_the_conduction_band_Å3": {"HSE06": 10.1, "DD-r²SCAN": 7.9, "HSEsol": 9.1}, "slopes_of_the_formation_energy": {"meV_per_%_of_biaxial_strain": {"(0 0 1)": {"HSE06": -36, "DD-r²SCAN": -31, "HSEsol": -35}, "(0 1 0)": {"HSE06": -4, "DD-r²SCAN": -9, "HSEsol": -6}, "(1 0 0)": {"HSE06": 0, "DD-r²SCAN": 13, "HSEsol": 8}}, "meV_per_%_of_strain_under_uniaxial_stress": {"[1 1 0]": {"HSE06": -16, "DD-r²SCAN": -15, "HSEsol": -16}, "[1 0 1], [1 0 -1]": {"HSE06": -1, "DD-r²SCAN": -3, "HSEsol": -2}, "[1 -1 0]": {"HSE06": -8, "DD-r²SCAN": -3, "HSEsol": -6}, "[0 1 1], [0 1 -1]": {"HSE06": 0, "DD-r²SCAN": 4, "HSEsol": 2}}}}, {"charge": 0, "net_spin_μB": 0, "structure_in_HSE06": {"point_group_within_0.1_Å": "222", "in_words": "One Zn has 2 O at 1.98 Å and 1 Zn at 2.38 Å, and lies 0.31 Å from a site of Cu, which in the perfect crystal has 2 neighbours at a mean 1.85 Å. One Zn has 2 O at 1.98 Å and 1 Zn at 2.38 Å, and lies 0.34 Å from a site of Cu, which in the perfect crystal has 2 neighbours at a mean 1.85 Å.", "nearest_atoms_Å": ["Zn 0.84 0.84 0.00", "Zn -0.84 -0.84 0.00", "O -0.15 -2.32 -1.13", "O 2.34 0.13 1.08", "O 0.14 2.32 -1.12", "O -2.35 -0.13 1.07"]}, "Bader_charges_and_volumes_in_HSE06": "Zn +0.72 e and 13.9 Å³; Zn +0.72 e and 13.9 Å³", "elastic_dipole_eV": {"HSE06": [4.8, 4.8, 3.2, 0.0, 0.0, 1.3], "DD-r²SCAN": [3.6, 3.6, 1.8, 0.0, 0.0, 1.5], "r²SCAN": [2.8, 2.6, 1.0, 0.4, 0.4, 1.4], "HSEsol": [4.1, 4.1, 2.5, 0.0, 0.0, 1.4]}, "relaxation_volume_Å3": {"HSE06": 6.0, "DD-r²SCAN": 3.8, "r²SCAN": 2.7, "HSEsol": 4.4}, "slopes_of_the_formation_energy": {"meV_per_%_of_biaxial_strain": {"(0 0 1)": {"HSE06": -40, "DD-r²SCAN": -39, "r²SCAN": -36, "HSEsol": -39}, "(0 1 0)": {"HSE06": 1, "DD-r²SCAN": 8, "r²SCAN": 7, "HSEsol": 6}, "(1 0 0)": {"HSE06": 1, "DD-r²SCAN": 8, "r²SCAN": 13, "HSEsol": 6}}, "meV_per_%_of_strain_under_uniaxial_stress": {"[1 1 0]": {"HSE06": -30, "DD-r²SCAN": -32, "r²SCAN": -29, "HSEsol": -32}, "[1 0 1], [0 1 1]": {"HSE06": 0, "DD-r²SCAN": 2, "r²SCAN": -4, "HSEsol": 2}, "[1 0 -1], [0 1 -1]": {"HSE06": 0, "DD-r²SCAN": 2, "r²SCAN": 8, "HSEsol": 2}, "[1 -1 0]": {"HSE06": 3, "DD-r²SCAN": 10, "r²SCAN": 15, "HSEsol": 8}}}}], "levels": [{"transition": "(+2/+1)", "above_the_valence_band_eV": {"HSE06": 0.7, "DD-r²SCAN": 0.57, "HSEsol": 0.74}, "growth_of_its_distance_from_the_valence_band_meV_per_GPa": {"HSE06": 12, "DD-r²SCAN": 9, "HSEsol": 9}, "growth_of_its_distance_from_the_conduction_band_meV_per_GPa": {"HSE06": 12, "DD-r²SCAN": 12, "HSEsol": 14}}, {"transition": "(+1/0)", "above_the_valence_band_eV": {"HSE06": 0.8, "DD-r²SCAN": 0.63, "HSEsol": 0.79}, "growth_of_its_distance_from_the_valence_band_meV_per_GPa": {"HSE06": -2, "DD-r²SCAN": -5, "HSEsol": -6}, "growth_of_its_distance_from_the_conduction_band_meV_per_GPa": {"HSE06": 26, "DD-r²SCAN": 26, "HSEsol": 29}}], "agreement_of_the_methods": "Each of the defect's volumes and slopes has 3 to 4 methods. Of the 21 that aren't close to zero, they differ on the sign of 1 (the biaxial slope for the charge +1 on (1 0 0)), and their range is a median 36% of the largest size. They agree on the order of the charges' volumes.", "series_in_HSE06": {"hydrostatic_pressure": {"volume_change_%": [-1.5, 0.0, 1.5], "pressure_GPa": [1.77, 0.0, -1.64], "band_gap_eV": [2.007, 1.966, 1.925], "charge_+2": {"change_in_formation_energy_meV": [46, 0, -47], "the_same_at_the_conduction_band_meV": [128, 0, -128], "mean_distance_from_Zn_to_its_2_nearest_O_Å": [1.857, 1.863, 1.869]}, "charge_+1": {"change_in_formation_energy_meV": [65, 0, -68], "the_same_at_the_conduction_band_meV": [107, 0, -108], "mean_distance_from_Zn_to_its_2_nearest_O_Å": [1.905, 1.913, 1.921]}, "charge_0": {"change_in_formation_energy_meV": [58, 0, -67], "mean_distance_from_Zn_to_its_2_nearest_O_Å": [1.97, 1.983, 1.997]}, "(+2/+1)_above_the_valence_band_eV": [0.718, 0.699, 0.678], "(+1/0)_above_the_valence_band_eV": [0.794, 0.801, 0.802]}, "biaxial_strain_on_(0 0 1)_unless_another_is_named": {"strain_%": [-2.0, -1.0, 0.0, 1.0, 2.0], "stress_GPa": [-1.04, -0.52, 0.0, 0.51, 1.02], "volume_change_per_unit_strain": 0.3, "band_gap_eV": [1.921, 1.945, 1.966, 1.904, 1.847], "rise_of_the_valence_top_beyond_its_mean_slope_meV": [54, 27, 0, 51, 96], "charge_+2": {"plane": ["(0 0 1)", "(0 0 1)", null, "(1 0 0)", "(1 0 0)"], "change_in_formation_energy_meV": [115, 58, 0, 85, 157], "the_same_at_the_conduction_band_meV": [26, 17, 0, -38, -80], "mean_distance_from_Zn_to_its_2_nearest_O_Å": [1.863, 1.863, 1.863, 1.866, 1.868]}, "charge_+1": {"plane": ["(1 0 0)", "(1 0 0)", null, "(0 0 1)", "(0 0 1)"], "change_in_formation_energy_meV": [48, 25, 0, 16, 24], "the_same_at_the_conduction_band_meV": [3, 4, 0, -46, -95], "mean_distance_from_Zn_to_its_2_nearest_O_Å": [1.913, 1.913, 1.913, 1.915, 1.918]}, "charge_0": {"plane": ["(0 1 0)", "(0 1 0)", null, "(0 0 1)", "(0 0 1)"], "change_in_formation_energy_meV": [-6, -2, 0, -41, -83], "mean_distance_from_Zn_to_its_2_nearest_O_Å": [1.977, 1.98, 1.983, 1.984, 1.986]}, "(+2/+1)_above_the_valence_band_eV": [0.631, 0.666, 0.699, 0.63, 0.565], "(+1/0)_above_the_valence_band_eV": [0.748, 0.775, 0.801, 0.745, 0.695]}, "uniaxial_stress_along_[1 1 0]_unless_another_is_named": {"strain_%": [-1.0, 0.0, 1.0], "stress_GPa": [-0.35, 0.0, 0.35], "volume_change_per_unit_strain": 0.1, "band_gap_eV": [1.945, 1.966, 1.945], "rise_of_the_valence_top_beyond_its_mean_slope_meV": [23, 0, 17], "charge_+2": {"direction": ["[0 1 -1]", null, "[0 1 1]"], "change_in_formation_energy_meV": [47, 0, 24], "the_same_at_the_conduction_band_meV": [6, 0, -17], "mean_distance_from_Zn_to_its_2_nearest_O_Å": [1.863, 1.863, 1.865]}, "charge_+1": {"direction": ["[0 1 1]", null, "[1 1 0]"], "change_in_formation_energy_meV": [22, 0, 1], "the_same_at_the_conduction_band_meV": [2, 0, -20], "mean_distance_from_Zn_to_its_2_nearest_O_Å": [1.913, 1.913, 1.912]}, "charge_0": {"direction": ["[1 -1 0]", null, "[1 1 0]"], "change_in_formation_energy_meV": [-3, 0, -31], "mean_distance_from_Zn_to_its_2_nearest_O_Å": [1.981, 1.983, 1.981]}, "(+2/+1)_above_the_valence_band_eV": [0.674, 0.699, 0.676], "(+1/0)_above_the_valence_band_eV": [0.776, 0.801, 0.77]}}, "run_times": ["HSE06 relaxation and search for lower states of the perfect supercell, in the DFT code (120 atoms): 37 s on one H200.", "HSE06 relaxation and search for lower states, in the DFT code, 3 runs (120 atoms): 42 to 70 s each on one H100.", "HSE06 relaxations and searches for lower states under strain of the perfect supercell, in the DFT code, 5 runs (120 atoms): 63 to 123 s each on one H200.", "HSE06 relaxations and searches for lower states under strain of the perfect supercell, in the DFT code (120 atoms): 4,237 s on 16 vCPUs (Intel Xeon).", "HSE06 relaxations and searches for lower states under strain, in the DFT code, 3 runs (120 atoms): 222 to 265 s each on one H100.", "HSE06 relaxations and searches for lower states under strain of the perfect supercell, in the DFT code, 2 runs (120 atoms): 69 to 118 s each on one H100.", "DD-r²SCAN relaxation and search for lower states of the perfect supercell, in the DFT code (120 atoms): 50 s on one H100.", "DD-r²SCAN relaxation and search for lower states, in the DFT code, 3 runs (120 atoms): 48 to 54 s each on one H100.", "r²SCAN relaxation and search for lower states of the perfect supercell, in the DFT code (120 atoms): 319 s on 8 vCPUs (AMD EPYC).", "r²SCAN relaxation and search for lower states, in the DFT code, 3 runs (120 atoms): 411 to 1,003 s each on 8 vCPUs (AMD EPYC 9755).", "HSEsol relaxation and search for lower states of the perfect supercell, in the DFT code (120 atoms): 57 s on one H200.", "HSEsol relaxation and search for lower states, in the DFT code, 3 runs (120 atoms): 54 to 81 s each on one H100."]}